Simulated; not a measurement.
{"series": "Adsorption of the methylchlorosilanes on amorphous Al₂O₃ with 7.2 F per nm²", "what_changes": "the number of Cl", "about": "These values are gathered from the members' own records, and the series may have further members that aren't given here. A pair of members is compared in the methods that have both. The methods disagree on it if two put it in opposite orders, each by more than any stated margin, and it's otherwise too close to tell if one is within that margin. Signs are counted likewise. A percentage is null where the mean size is within the margin. Agreement between methods doesn't show that they're right.", "quantities": [{"quantity": "adsorption energy, in eV", "methods_and_checks": ["Plane-wave PAW DFT, with one adsorbate in a periodic slab's cell. A learned potential proposed the poses, r²SCAN+rVV10 relaxed the best, and the other functionals took its lowest structure, which they relaxed again on metals and left as it was elsewhere, so another form may be lower in them. Each value is for the lowest structure found in which the adsorbate stays whole, counted from the clean slab and the free adsorbate, and is negative for binding. A member that reacted in every start, or in effect in its lowest structure, is missing. Reactions weren't searched for and no barrier was calculated, so a member with no remark on a lower product may be only metastable too. Members can also differ in their cell, as each one's coverage shows, and unlike surfaces in their slab's thickness and in how fully they're ended."], "members": [{"member": "SiMe4", "note": "0.9 per nm²; C partly bonded to the surface's Al at 2.61 Å; counted from a metastable form of the clean slab; its class is unchecked against measurements", "r²SCAN+rVV10": -0.59, "rev-vdW-DF2": -0.51, "RPBE-D3": -0.59, "HSE06-D3": -0.7, "ωB97M-V": -0.62}, {"member": "SiMe3Cl", "note": "0.9 per nm²; Cl bonded to the surface's Al at 2.46 Å; counted from a metastable form of the clean slab; its class is unchecked against measurements", "r²SCAN+rVV10": -1.01, "rev-vdW-DF2": -0.91, "RPBE-D3": -0.9, "HSE06-D3": -1.08, "ωB97M-V": -1.03}, {"member": "SiCl4", "note": "0.9 per nm²; Cl partly bonded to the surface's Al at 2.72 Å; counted from a metastable form of the clean slab; its class is unchecked against measurements", "r²SCAN+rVV10": -0.61, "rev-vdW-DF2": -0.52, "RPBE-D3": -0.53, "HSE06-D3": -0.74, "ωB97M-V": -0.66}], "agreement": {"margin": 0.05, "all methods": {"on_each_member's_sign": {"agree": 3, "disagree": 0}, "on_each_pair's_order": {"agree": 2, "disagree": 0, "too_close_to_tell": 1}}, "rev-vdW-DF2 against r²SCAN+rVV10": {"on_each_member's_sign": {"agree": 3, "disagree": 0}, "on_each_pair's_order": {"agree": 2, "disagree": 0, "too_close_to_tell": 1}, "mean_difference": 0.09, "mean_absolute_difference_as_percent_of_the_mean_size": 12.2, "mean_absolute_difference_in_changes_between_members_as_percent_of_their_mean_size": 4.8}, "RPBE-D3 against r²SCAN+rVV10": {"on_each_member's_sign": {"agree": 3, "disagree": 0}, "on_each_pair's_order": {"agree": 2, "disagree": 0, "too_close_to_tell": 1}, "mean_difference": 0.0633, "mean_absolute_difference_as_percent_of_the_mean_size": 8.6, "mean_absolute_difference_in_changes_between_members_as_percent_of_their_mean_size": 26.2}, "HSE06-D3 against r²SCAN+rVV10": {"on_each_member's_sign": {"agree": 3, "disagree": 0}, "on_each_pair's_order": {"agree": 2, "disagree": 0, "too_close_to_tell": 1}, "mean_difference": -0.103, "mean_absolute_difference_as_percent_of_the_mean_size": 14.0, "mean_absolute_difference_in_changes_between_members_as_percent_of_their_mean_size": 14.3}, "ωB97M-V against r²SCAN+rVV10": {"on_each_member's_sign": {"agree": 3, "disagree": 0}, "on_each_pair's_order": {"agree": 2, "disagree": 0, "too_close_to_tell": 1}, "mean_difference": -0.0333, "mean_absolute_difference_as_percent_of_the_mean_size": 4.5, "mean_absolute_difference_in_changes_between_members_as_percent_of_their_mean_size": 7.1}}}]}